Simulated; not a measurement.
{"material": "amorphous Sb₉Ge₈Ga₅Se₇₈", "family": "chalcogenide glasses", "design": {"Ge": 8, "As": 0, "Sb": 9, "Si": 0, "Ga": 5, "chalcogens": {"Se": 100}}, "nominal_atomic_percent": {"Sb": 9, "Ge": 8, "Ga": 5, "Se": 78.0}, "method": "One small cell of this glass, which a learned potential quenched from the melt. r²SCAN-D3 in the DFT code relaxed the atoms without spin, in a cell whose volume the potential had set, and HSE06 was run on the result. A gap lies between a cell's highest filled and lowest empty levels at Γ. The gap without tail states leaves about four orbitals per hundred atoms out of each band. The formation energy is from the elements' crystals, with no correction. The quench is many orders of magnitude faster than any real melt's, and the glass has no hydrogen or pores, so a deposited film may be denser or lighter. This composition may crystallise or unmix when it is really melted. In tests r²SCAN-D3 lowered the potential's resting cells by 20 to 75 meV/atom, so the potential's structures are approximate.", "check_against_measurements": "None of these values has been checked against measurements.", "atoms_in_the_cell": {"Ga": 4, "Ge": 6, "Sb": 8, "Se": 63}, "shows_crystalline_order": false, "formation_energy_ev_per_atom": -0.108, "relaxation": {"converged": true, "steps": 19, "energy_change_ev": -2.887, "largest_force_left_ev_per_angstrom": 0.048}, "structure_from_the_learned_potential": {"cubic_cell_side_angstrom": 13.545, "positions_angstrom": {"Ga": [[9.425, 6.76, 11.994], [0.355, 10.42, 1.307], [11.222, 0.016, 10.434], [7.811, 7.986, 4.766]], "Ge": [[7.204, 8.78, 7.986], [12.489, 4.898, 12.353], [7.722, 4.421, 10.862], [3.432, 9.253, 13.131], [6.808, 2.828, 8.0], [12.498, 12.172, 12.774]], "Sb": [[1.171, 9.092, 10.602], [8.956, 2.545, 4.38], [1.108, 2.318, 8.809], [10.954, 12.885, 3.815], [4.193, 0.479, 8.853], [4.9, 10.103, 4.811], [6.846, 9.859, 11.525], [7.401, 2.218, 1.182]], "Se": [[10.281, 12.912, 12.549], [9.884, 1.902, 1.886], [13.43, 3.928, 1.981], [2.604, 9.738, 1.719], [9.575, 5.504, 9.914], [2.158, 6.487, 3.59], [8.568, 3.853, 6.872], [3.155, 2.33, 10.391], [9.578, 8.589, 7.872], [7.638, 1.013, 9.353], [11.995, 4.405, 6.968], [2.163, 3.965, 7.004], [0.483, 5.581, 6.893], [11.295, 6.508, 13.535], [7.436, 5.63, 12.857], [12.109, 3.36, 4.825], [11.203, 2.886, 12.331], [4.471, 3.368, 13.379], [1.624, 10.096, 7.217], [3.03, 10.909, 11.495], [2.004, 9.482, 5.007], [6.481, 2.529, 3.622], [12.784, 9.318, 3.195], [4.641, 5.248, 1.249], [12.427, 7.609, 9.943], [0.961, 4.268, 13.456], [9.839, 11.276, 1.994], [7.031, 11.17, 7.9], [12.154, 12.405, 7.349], [8.847, 13.533, 5.156], [13.53, 12.819, 1.243], [5.886, 4.549, 9.371], [5.567, 13.153, 12.74], [11.271, 2.378, 10.018], [9.305, 9.177, 11.832], [11.582, 11.002, 5.576], [6.027, 7.518, 6.355], [0.002, 12.966, 10.826], [13.205, 1.316, 5.35], [4.403, 12.528, 3.85], [10.223, 12.27, 8.692], [10.557, 9.124, 2.493], [9.682, 5.344, 3.489], [2.454, 8.287, 8.438], [7.784, 2.086, 11.451], [7.474, 10.269, 4.184], [13.335, 5.49, 10.197], [3.317, 4.513, 3.056], [6.968, 13.164, 1.069], [5.044, 1.848, 6.771], [13.484, 6.143, 2.786], [1.886, 0.069, 7.766], [1.572, 1.283, 3.911], [12.671, 9.786, 12.858], [2.313, 7.384, 12.185], [3.523, 1.822, 1.394], [6.127, 7.951, 9.931], [7.696, 6.396, 2.935], [9.855, 7.362, 5.886], [3.385, 13.425, 0.043], [5.726, 8.85, 0.103], [2.087, 12.532, 4.183], [4.771, 11.115, 7.275]]}}, "structure_relaxed_by_dft": {"cubic_cell_side_angstrom": 13.545, "positions_angstrom": {"Ga": [[9.283, 6.828, 12.004], [0.435, 10.328, 1.429], [11.151, 13.351, 10.403], [8.121, 8.081, 4.832]], "Ge": [[7.34, 8.764, 8.166], [12.161, 4.744, 12.065], [7.471, 4.669, 10.86], [3.582, 9.385, 13.163], [6.694, 3.074, 7.949], [12.4, 11.995, 12.802]], "Sb": [[1.285, 8.965, 10.689], [8.771, 2.659, 4.43], [1.047, 2.337, 8.478], [11.126, 13.13, 4.175], [4.137, 0.529, 9.006], [4.813, 10.496, 5.289], [6.996, 10.023, 11.558], [7.195, 1.887, 1.298]], "Se": [[10.167, 12.711, 12.479], [9.622, 1.433, 2.078], [0.119, 3.676, 1.664], [2.806, 10.123, 1.724], [9.311, 5.668, 9.86], [1.973, 6.502, 3.43], [8.198, 4.196, 6.578], [2.831, 2.394, 10.309], [9.839, 8.671, 8.052], [7.79, 1.357, 9.375], [12.089, 4.6, 6.629], [2.212, 3.958, 6.709], [0.649, 5.702, 6.8], [11.24, 6.363, 13.4], [7.343, 5.66, 12.944], [12.159, 3.33, 4.686], [10.708, 2.787, 11.971], [3.857, 3.845, 13.273], [1.57, 9.667, 7.306], [3.115, 10.886, 11.385], [2.422, 9.421, 5.164], [6.346, 2.29, 3.713], [12.995, 9.083, 3.269], [4.827, 5.144, 1.407], [12.395, 7.569, 9.743], [0.605, 3.695, 12.911], [9.623, 10.845, 2.657], [7.056, 11.159, 7.971], [12.484, 12.038, 7.736], [9.546, 0.588, 5.976], [13.206, 12.645, 1.392], [5.635, 4.613, 9.387], [5.416, 13.103, 12.559], [11.068, 2.178, 9.791], [9.372, 9.203, 12.054], [12.241, 11.175, 5.592], [6.373, 7.593, 6.411], [13.462, 12.85, 10.869], [13.104, 1.283, 5.513], [4.405, 12.903, 4.336], [10.256, 12.136, 8.498], [10.855, 8.831, 2.379], [9.507, 4.945, 3.108], [2.577, 7.92, 8.574], [7.601, 2.276, 11.476], [7.714, 10.355, 4.053], [13.032, 5.373, 9.901], [3.447, 4.773, 3.335], [6.674, 12.871, 0.95], [5.032, 1.8, 6.886], [13.449, 5.892, 2.269], [2.002, 0.065, 7.613], [1.47, 1.469, 4.0], [12.876, 9.658, 12.935], [2.436, 7.406, 12.394], [3.632, 1.887, 1.121], [6.202, 8.052, 10.082], [7.813, 6.499, 3.014], [10.237, 7.737, 5.966], [3.215, 0.081, 13.291], [5.856, 9.056, 0.15], [2.286, 12.965, 3.344], [4.695, 11.016, 7.85]]}}, "run_times": ["a learned potential's quench at 0.5 K/ps in LAMMPS, 4 melts to a run, 4 runs (400 atoms): 7,721 to 8,013 s each on 4 vCPUs (AMD EPYC).", "a learned potential's quench of 6 small cells in LAMMPS (81 atoms): 299 s on 4 vCPUs (AMD EPYC).", "r²SCAN-D3 relaxation, 6 runs (79 to 81 atoms): 181 to 909 s each on 16 vCPUs (AMD EPYC, Intel Xeon).", "r²SCAN-D3 single point, 6 runs (79 to 81 atoms): 10 to 20 s each on 16 vCPUs (AMD EPYC).", "HSE06 single point, 6 runs (79 to 81 atoms): 27 to 85 s each on 16 vCPUs (AMD EPYC, Intel Xeon)."]}